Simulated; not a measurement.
{"series": "Selective deposition: Mo(MeCp)(CO)₂(NO) [dicarbonyl(methylcyclopentadienyl)(nitrosyl)molybdenum] on a layer of each inhibitor on bare TiN(100)", "what_changes": "the inhibitor", "about": "These values are gathered from the members' own records, and the series may have further members that aren't given here. A pair of members is compared in the methods that have both. The methods disagree on it if two put it in opposite orders, each by more than any stated margin, and it's otherwise too close to tell if one is within that margin. Signs are counted likewise. A percentage is null where the mean size is within the margin. Agreement between methods doesn't show that they're right.", "quantities": [{"quantity": "the whole precursor's adsorption energy on the full layer, in eV", "methods_and_checks": ["Plane-wave PAW DFT on slabs in the DFT code. Learned potentials proposed the structures, r²SCAN+rVV10 converged them, and any other method is a single point on those. Energies have no zero-point terms. Each member has the fastest of its searched reactions, by transition-state theory at 250 °C and 10 Pa, so the sort can change along the series. A product can fall back until its by-product leaves, or until a further step uses it up, which is assumed to take a second. An H atom that splits off an arriving molecule on a metal is assumed not to return. The layer is one packing in a small periodic cell, on an ideal slab, and a missing molecule repeats in every cell. A real layer has a range of gaps, and boundaries and dirt, and can spread aside to make room. A co-reactant can also change it, as by hydrolysing a silane's remaining ligands. So these numbers don't say whether a real film grows. No barrier in a layer has been checked against a measurement. Forty cases on layers were searched again, from another seed and with twice the effort. In r²SCAN+rVV10, 76 bound states moved by 0.06 eV on average (5% of the binding), and three were lower by 0.2 to 0.9 eV. 126 reactions' tops moved by 0.15 eV (13% of their mean distance from the gas's level): 12 were lower by 0.2 to 1.3 eV, and 14 higher by 0.2 to 1.0. So the fastest rate at 250 °C moved over a hundredfold on 17 of 75 faces. Both searches share their potentials and their rules for sites, and can miss the same path. These are calculated steps on ideal slabs, and no forecast of whether or where a film grows, even where the methods agree. A rule that we built on such steps called 22 of 50 published cases of selective deposition rightly (44%), where always saying “no selectivity” gets 25."], "members": [{"member": "AcOH [acetic acid]", "r²SCAN+rVV10": -0.51, "rev-vdW-DF2": -0.4, "optB88-vdW": -0.61}, {"member": "BuSH [butanethiol]", "r²SCAN+rVV10": -0.43, "rev-vdW-DF2": -0.38, "optB88-vdW": -0.59}, {"member": "Hacac [acetylacetone (enol)]", "r²SCAN+rVV10": -0.54, "rev-vdW-DF2": -0.45, "optB88-vdW": -0.67}, {"member": "aniline", "r²SCAN+rVV10": -0.52, "rev-vdW-DF2": -0.43, "optB88-vdW": -0.62}]}, {"quantity": "the energy of the fastest reaction's top on the full layer, from the reactants, in eV", "methods_and_checks": ["Plane-wave PAW DFT on slabs in the DFT code. Learned potentials proposed the structures, r²SCAN+rVV10 converged them, and any other method is a single point on those. Energies have no zero-point terms. Each member has the fastest of its searched reactions, by transition-state theory at 250 °C and 10 Pa, so the sort can change along the series. A product can fall back until its by-product leaves, or until a further step uses it up, which is assumed to take a second. An H atom that splits off an arriving molecule on a metal is assumed not to return. The layer is one packing in a small periodic cell, on an ideal slab, and a missing molecule repeats in every cell. A real layer has a range of gaps, and boundaries and dirt, and can spread aside to make room. A co-reactant can also change it, as by hydrolysing a silane's remaining ligands. So these numbers don't say whether a real film grows. No barrier in a layer has been checked against a measurement. Forty cases on layers were searched again, from another seed and with twice the effort. In r²SCAN+rVV10, 76 bound states moved by 0.06 eV on average (5% of the binding), and three were lower by 0.2 to 0.9 eV. 126 reactions' tops moved by 0.15 eV (13% of their mean distance from the gas's level): 12 were lower by 0.2 to 1.3 eV, and 14 higher by 0.2 to 1.0. So the fastest rate at 250 °C moved over a hundredfold on 17 of 75 faces. Both searches share their potentials and their rules for sites, and can miss the same path. These are calculated steps on ideal slabs, and no forecast of whether or where a film grows, even where the methods agree. A rule that we built on such steps called 22 of 50 published cases of selective deposition rightly (44%), where always saying “no selectivity” gets 25."], "members": [{"member": "AcOH [acetic acid]", "note": "[C₂H₃O₂]* + Mo(MeCp)(CO)₂(NO) → [C₂H₃O₂]Mo(MeCp)(CO)(NO)* + CO, where the inhibitor's group is in square brackets. Somewhere on its path other bonds changed too, or an inhibitor was pushed up.", "r²SCAN+rVV10": 1.74, "rev-vdW-DF2": 2.01, "optB88-vdW": 1.64}, {"member": "BuSH [butanethiol]", "note": "[C₄H₉S]* + Mo(MeCp)(CO)₂(NO) → [C₄H₉S]Mo(MeCp)(CO)(NO)* + CO, where the inhibitor's group is in square brackets. Its top is a constrained structure, and no saddle.", "r²SCAN+rVV10": 3.8, "rev-vdW-DF2": 4.3, "optB88-vdW": 3.86}, {"member": "Hacac [acetylacetone (enol)]", "note": "Mo(MeCp)(CO)₂(NO) → O* + C₈H₇MoNO₂*. Its product has no bond to the surface, and may desorb.", "r²SCAN+rVV10": 1.27, "rev-vdW-DF2": 1.69, "optB88-vdW": 1.19}, {"member": "aniline", "note": "Mo(MeCp)(CO)₂(NO) → O* + C₈H₇MoNO₂*. Its top is a constrained structure, and no saddle.", "r²SCAN+rVV10": 2.95, "rev-vdW-DF2": 3.57, "optB88-vdW": 3.01}]}, {"quantity": "the whole precursor's adsorption energy on the layer with one molecule missing, in eV", "methods_and_checks": ["Plane-wave PAW DFT on slabs in the DFT code. Learned potentials proposed the structures, r²SCAN+rVV10 converged them, and any other method is a single point on those. Energies have no zero-point terms. Each member has the fastest of its searched reactions, by transition-state theory at 250 °C and 10 Pa, so the sort can change along the series. A product can fall back until its by-product leaves, or until a further step uses it up, which is assumed to take a second. An H atom that splits off an arriving molecule on a metal is assumed not to return. The layer is one packing in a small periodic cell, on an ideal slab, and a missing molecule repeats in every cell. A real layer has a range of gaps, and boundaries and dirt, and can spread aside to make room. A co-reactant can also change it, as by hydrolysing a silane's remaining ligands. So these numbers don't say whether a real film grows. No barrier in a layer has been checked against a measurement. Forty cases on layers were searched again, from another seed and with twice the effort. In r²SCAN+rVV10, 76 bound states moved by 0.06 eV on average (5% of the binding), and three were lower by 0.2 to 0.9 eV. 126 reactions' tops moved by 0.15 eV (13% of their mean distance from the gas's level): 12 were lower by 0.2 to 1.3 eV, and 14 higher by 0.2 to 1.0. So the fastest rate at 250 °C moved over a hundredfold on 17 of 75 faces. Both searches share their potentials and their rules for sites, and can miss the same path. These are calculated steps on ideal slabs, and no forecast of whether or where a film grows, even where the methods agree. A rule that we built on such steps called 22 of 50 published cases of selective deposition rightly (44%), where always saying “no selectivity” gets 25."], "members": [{"member": "AcOH [acetic acid]", "r²SCAN+rVV10": -1.29, "rev-vdW-DF2": -0.97, "optB88-vdW": -1.36}, {"member": "BuSH [butanethiol]", "r²SCAN+rVV10": -0.58, "rev-vdW-DF2": -0.48, "optB88-vdW": -0.75}, {"member": "Hacac [acetylacetone (enol)]", "note": "It binds more strongly beyond a barrier to its entry.", "r²SCAN+rVV10": -0.59, "rev-vdW-DF2": -0.45, "optB88-vdW": -0.71}, {"member": "aniline", "r²SCAN+rVV10": -0.74, "rev-vdW-DF2": -0.66, "optB88-vdW": -0.94}]}, {"quantity": "the energy of the fastest reaction's top on the layer with one molecule missing, from the reactants, in eV", "methods_and_checks": ["Plane-wave PAW DFT on slabs in the DFT code. Learned potentials proposed the structures, r²SCAN+rVV10 converged them, and any other method is a single point on those. Energies have no zero-point terms. Each member has the fastest of its searched reactions, by transition-state theory at 250 °C and 10 Pa, so the sort can change along the series. A product can fall back until its by-product leaves, or until a further step uses it up, which is assumed to take a second. An H atom that splits off an arriving molecule on a metal is assumed not to return. The layer is one packing in a small periodic cell, on an ideal slab, and a missing molecule repeats in every cell. A real layer has a range of gaps, and boundaries and dirt, and can spread aside to make room. A co-reactant can also change it, as by hydrolysing a silane's remaining ligands. So these numbers don't say whether a real film grows. No barrier in a layer has been checked against a measurement. Forty cases on layers were searched again, from another seed and with twice the effort. In r²SCAN+rVV10, 76 bound states moved by 0.06 eV on average (5% of the binding), and three were lower by 0.2 to 0.9 eV. 126 reactions' tops moved by 0.15 eV (13% of their mean distance from the gas's level): 12 were lower by 0.2 to 1.3 eV, and 14 higher by 0.2 to 1.0. So the fastest rate at 250 °C moved over a hundredfold on 17 of 75 faces. Both searches share their potentials and their rules for sites, and can miss the same path. These are calculated steps on ideal slabs, and no forecast of whether or where a film grows, even where the methods agree. A rule that we built on such steps called 22 of 50 published cases of selective deposition rightly (44%), where always saying “no selectivity” gets 25."], "members": [{"member": "AcOH [acetic acid]", "note": "Mo(MeCp)(CO)₂(NO) → O* + C₈H₇MoNO₂*.", "r²SCAN+rVV10": -0.88, "rev-vdW-DF2": -0.33, "optB88-vdW": -0.88}, {"member": "BuSH [butanethiol]", "note": "Mo(MeCp)(CO)₂(NO) → O* + C₈H₇MoNO₂*.", "r²SCAN+rVV10": 1.29, "rev-vdW-DF2": 1.82, "optB88-vdW": 1.26}, {"member": "Hacac [acetylacetone (enol)]", "note": "Mo(MeCp)(CO)₂(NO) → O* + C₈H₇MoNO₂*. Its top is a constrained structure, and no saddle.", "r²SCAN+rVV10": -0.12, "rev-vdW-DF2": 0.3, "optB88-vdW": 0.0}, {"member": "aniline", "note": "Mo(MeCp)(CO)₂(NO) → O* + C₈H₇MoNO₂*, where the product has changes beyond this equation (1 C–N bond formed). Its top is a constrained structure, and no saddle. Somewhere on its path other bonds changed too, or an inhibitor was pushed up.", "rev-vdW-DF2": 0.01, "optB88-vdW": -0.39}]}]}